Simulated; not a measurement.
{"material": "Fd-3m HfW₂(111) on P-3m1 CaMg₂Sb₂(0001)", "family": "metals on semiconductors and insulators", "design": {"substrate": "CaMg2Sb2", "film": "HfW2", "fit": 1}, "method": "One abrupt interface between two stoichiometric slabs in vacuum, at 0 K, with the film strained to the substrate. Indices are on the axes of each space group's standard setting. Each crystal was relaxed beforehand in r²SCAN+rVV10 in VASP. The learned potential PET-MAD ranked its faces and endings, and with D3 chose the arrangement, and but for magnetic metals and some other magnets set the film's thinning and inner displacements and each slab's far face, which DFT holds as they are. r²SCAN+rVV10 in our DFT code (PAW, 480 eV, dipole correction) relaxed up to 6 Å on each side of the interface, and the same atoms of each slab alone, for up to three pairs of endings. The values are those of the pair with the highest work of separation less the cost of its two cuts, which is the potential's less what the bare slabs gain in DFT. Band edges are those of the unstrained bulk crystals in HSE06, plus any spin–orbit shift from r²SCAN in VASP, lined up by the atoms' potentials in each slab's middle, and followed to the interface along any field there.", "check_against_measurements": {"summary": "The barriers were compared with published measurements on 249 pairs, whatever face was measured and with a pair's two barriers related by its measured gap, and were 0.45 eV off for electrons and 0.53 for holes (root mean square), with the largest misses on wide gaps. Their differences between two substrates under one metal beat predicting none, though for electrons only narrowly without the gaps of over 5 eV, but those between two metals on one substrate didn't: they were 0.44 eV off against 0.38, though 70% of those measured at 0.2 eV or more had the right sign. The works were compared with those of 62 pairs, mostly from liquid drops on ceramics or glass and then raised by 28% (the median by which the solid metals' calculated surface energies exceed their liquids' measured surface tensions), and were 0.76 J/m² too high on average, most of all on nitrides, SiC and diamond, and their differences were worse than predicting none (1.04 against 0.54 J/m²). The dipole is unchecked. Where two metals' barriers were calculated to differ by 0.65 eV or more, the measured difference was typically a third of that, so a ranking of metals is the calculation's, and may not hold in real contacts. The 25 electron barriers that were calculated at 0.6 eV or less, with 1.5 eV or more for holes, were 0.5 eV too low on average. About a fifth of the library was added after this comparison: most of its magnets, ordered alloys and semimetals, every crystal of over 24 atoms, and those with Pr, Nd or a noble gas. Eleven electron barriers with those metals, seven of them Cr's, were then 0.77 eV off, or 0.43 without Cr on BN, which was 2.2 eV too low. Three more were stopped unfinished.", "properties": {"electron barrier": {"bar": "missed, with an error in a change of substrate of 0.63 eV, against a bar of 0.40 and 1.31 for predicting no change", "least_change_taken_as_resolved": "0.65 eV"}, "hole barrier": {"bar": "missed, with an error in a change of substrate of 0.80 eV, against a bar of 0.40 and 1.71 for predicting no change", "least_change_taken_as_resolved": "0.8 eV"}}, "failed": {"a barrier's change between two metals on one substrate": "an error of 0.44 eV, against a bar of 0.40 and 0.38 for predicting no change", "work of separation": "an error in a change of 1.04 J/m², against a bar of 0.45 and 0.54 for predicting no change"}}, "known_limit": "Against measurements of liquid metals on crystals with a gap, this method's works of separation did worse than predicting no change. They are those of ideal, clean faces, and can be many times the measured ones, above all on diamond, SiC and nitrides.", "warnings": ["Nothing tests how far the two crystals would react in time, or whether this interface could be grown. Other faces, endings or oxygen contents can give very different values."], "caution": "Some of these results are doubtful; see the notes after them.", "substrate": {"formula": "CaMg2Sb2", "space_group": "P-3m1", "lattice_lengths_A": [4.652, 4.652, 7.538], "face": "(0001)", "cells_in_the_ending": 1, "outer_planes_before_relaxing": "Mg, Sb at 0.9 Å, Ca at 2.8 Å", "on_the_relaxed_bare_face": "each element's outermost atom lies at a depth of 0.0 Å for Mg, 0.6 Å for Sb and 2.6 Å for Ca", "hse06_gap_eV": 1.17, "r2scan_rvv10_gap_without_spin_orbit_coupling_eV": 1.15, "spin_orbit_coupling_included": true, "bare_ionisation_energy_eV": 3.88, "bare_electron_affinity_eV": 2.71}, "film": {"formula": "HfW2", "space_group": "Fd-3m", "lattice_lengths_A": [7.558, 7.558, 7.558], "face": "(111)", "cells_in_the_ending": 1, "outer_planes_before_relaxing": "W₃, Hf at 1.6 Å, W at 2.2 Å, Hf at 2.7 Å", "on_the_relaxed_bare_face": "each element's outermost atom lies at a depth of 0.0 Å for W and 1.5 Å for Hf", "note": "The lattice lengths are the unstrained crystal's, and the bare levels the strained film's.", "bare_work_function_eV": 5.09}, "fit": "3 cells of HfW₂(111) on 4 of CaMg₂Sb₂(0001), with [11-2] along [11-20], in 75.0 Å² and 114 atoms; the film is strained by +0.5% and +0.5% in the plane and −0.2% along its normal", "values": {"electron_barrier_eV": 0.13, "hole_barrier_eV": 1.05, "work_of_separation_J_per_m2": 2.68, "shortest_distance_across_A": 2.79, "interface_dipole_eV": 2.26}, "standard_errors": {}, "definitions": {"electron_barrier_eV": "The substrate's conduction edge less the Fermi level.", "hole_barrier_eV": "The Fermi level less the substrate's valence edge.", "work_of_separation_J_per_m2": "The energy to part the interface into two relaxed slabs, with the film still strained.", "shortest_distance_across_A": "The shortest distance between an atom of the substrate and one of the film.", "interface_dipole_eV": "How far joining raises the film's levels against the substrate's, from where a common vacuum level puts them."}, "search": ["the learned potential PET-MAD, with D3's dispersion, relaxed 30 placings of 3 pairs of endings, and has a work of separation of 2.70 J/m² for this one", "CaMg₂Sb₂ ends, before relaxing and in one cell of its face, in Mg, Sb at 0.9 Å, Ca at 2.8 Å", "HfW₂ ends, before relaxing and in one cell of its face, in W₃, Hf at 1.6 Å, W at 2.2 Å, Hf at 2.7 Å"], "other_endings": ["in the same DFT with HfW₂ ending in Hf, W at 0.5 Å, Hf at 1.1 Å, W₃ at 2.7 Å, which ranks 0.38 J/m² behind: electron barrier 0.21 eV, hole barrier 0.96 eV, dipole +0.79 eV and work of separation 2.30 J/m², with a bare work function of 3.71 eV for HfW₂ and W–Mg nearest across (its joined cell's furthest atom, of Mg, moved 2.69 Å; less sure, for a rearranged joined cell)", "in the same DFT with HfW₂ ending in Hf, W₃ at 1.6 Å, which ranks 0.71 J/m² behind: electron barrier 0.51 eV, hole barrier 0.66 eV, dipole −0.21 eV and work of separation 2.26 J/m², with a bare work function of 3.01 eV for HfW₂ and W–Mg nearest across (its joined cell's furthest atom, of Sb, moved 1.68 Å; less sure, for a rearranged joined cell and the start of a reaction or of mixing)"], "bonding": "shortest distance across 2.79 Å (W–Sb, the film's atom first); contacts within 1.17 times their covalent radii and 0.7 Å of both atoms' shortest: W–Sb 16.0 per nm² at 2.79–3.14 Å, W–Mg 28.0 per nm² at 2.87–3.04 Å, Hf–Mg 4.0 per nm² at 2.98–2.99 Å", "structure": {"cell_A": [[9.304, 0.0, 0.0], [-4.652, 8.057, 0.0], [0.0, 0.0, 48.0]], "symbols": "Mg Sb Ca Sb Mg Mg Sb Ca Sb Mg Mg Sb Ca Sb Mg Mg Sb Ca Sb Mg Mg Sb Ca Sb Mg Mg Sb Ca Sb Mg Mg Sb Ca Sb Mg Mg Sb Ca Sb Mg Mg Sb Ca Sb Mg Mg Sb Ca Sb Mg Mg Sb Ca Sb Mg Mg Sb Ca Sb Mg Hf W Hf W W W Hf W Hf W W W Hf W Hf W W W Hf W Hf W W W Hf W Hf W W W Hf W Hf W W W Hf W Hf W W W Hf W Hf W W W Hf W Hf W W W", "substrate_atoms": 60, "positions_from_the_learned_potential_A": [[2.32, 1.35, 7.34], [-0.0, 2.69, 7.93], [0.0, 0.0, 9.89], [2.33, 1.34, 11.71], [0.0, 2.69, 12.64], [2.33, 1.34, 14.62], [0.0, 2.69, 15.55], [0.0, 0.0, 17.4], [2.33, 1.34, 19.25], [0.0, 2.69, 20.18], [2.33, 1.34, 22.16], [-0.0, 2.68, 23.25], [4.7, 7.88, 24.7], [2.92, 2.23, 27.0], [-0.0, 2.69, 27.0], [-0.0, 5.38, 7.34], [-2.33, 6.72, 7.93], [-2.32, 4.03, 9.89], [0.0, 5.37, 11.71], [-2.33, 6.71, 12.64], [0.0, 5.37, 14.62], [-2.33, 6.71, 15.55], [-2.33, 4.03, 17.4], [0.0, 5.37, 19.25], [-2.33, 6.71, 20.18], [0.0, 5.37, 22.16], [-2.27, 6.74, 23.1], [6.8, 4.07, 24.69], [-1.09, 5.44, 27.01], [-3.11, 8.01, 28.1], [6.97, 1.35, 7.34], [4.65, 2.69, 7.93], [4.66, 0.0, 9.89], [6.98, 1.34, 11.71], [4.65, 2.69, 12.64], [6.98, 1.34, 14.62], [4.65, 2.69, 15.55], [4.65, -0.0, 17.4], [6.98, 1.34, 19.25], [4.65, 2.69, 20.18], [6.98, 1.34, 22.16], [4.64, 2.62, 23.1], [-0.01, 8.05, 25.49], [7.45, 0.39, 27.0], [6.17, 2.72, 28.1], [4.65, 5.38, 7.34], [2.32, 6.72, 7.93], [2.33, 4.03, 9.89], [4.65, 5.37, 11.71], [2.33, 6.71, 12.64], [4.65, 5.37, 14.62], [2.33, 6.71, 15.55], [2.33, 4.03, 17.4], [4.65, 5.37, 19.25], [2.33, 6.71, 20.18], [4.65, 5.37, 22.16], [2.27, 6.76, 23.1], [2.45, 4.15, 24.69], [4.65, 5.37, 26.92], [1.58, 5.39, 28.11], [6.2, 2.69, 40.66], [-0.0, 2.69, 40.25], [7.76, 0.0, 39.75], [5.43, 4.03, 38.15], [7.75, 2.69, 38.15], [5.43, 1.34, 38.15], [7.75, 0.0, 36.51], [6.2, 2.69, 35.98], [-0.0, 2.69, 35.43], [6.97, 1.34, 33.79], [-4.65, 8.06, 33.79], [6.97, 4.03, 33.79], [-0.0, 2.69, 32.18], [3.1, 8.05, 31.63], [6.2, 2.69, 31.08], [3.87, 6.71, 29.38], [6.15, 0.01, 29.47], [-0.77, 1.38, 29.48], [1.55, 5.38, 40.66], [4.65, 5.37, 40.25], [3.1, 2.69, 39.75], [0.77, 6.71, 38.15], [3.1, 5.37, 38.15], [0.77, 4.03, 38.15], [3.1, 2.69, 36.51], [1.55, 5.37, 35.98], [4.65, 5.37, 35.43], [2.32, 4.03, 33.79], [4.65, 2.69, 33.79], [2.32, 6.71, 33.79], [4.65, 5.37, 32.12], [3.1, 2.69, 31.63], [1.55, 5.38, 31.08], [3.89, 1.3, 29.47], [1.51, 2.67, 29.48], [3.87, 4.03, 29.39], [1.55, 0.01, 40.66], [4.65, 0.0, 40.25], [-1.55, 5.38, 39.75], [0.77, 1.34, 38.15], [3.1, 0.0, 38.15], [5.43, 6.71, 38.15], [-1.55, 5.37, 36.51], [1.55, 0.0, 35.98], [4.65, 0.0, 35.43], [-2.33, 6.72, 33.79], [-0.0, 5.37, 33.79], [2.32, 1.34, 33.79], [4.65, 0.0, 32.17], [-1.56, 5.37, 31.63], [-3.1, 8.05, 31.08], [-0.75, 4.0, 29.48], [-3.1, 5.37, 29.39], [-0.74, 6.76, 29.48]], "relaxed_positions_A": [[2.32, 1.35, 7.34], [-0.0, 2.69, 7.93], [0.0, 0.0, 9.89], [2.33, 1.34, 11.71], [0.0, 2.69, 12.64], [2.33, 1.34, 14.62], [0.0, 2.69, 15.55], [0.0, 0.0, 17.4], [2.33, 1.34, 19.25], [0.0, 2.69, 20.18], [2.33, 1.34, 22.16], [-0.0, 2.68, 23.16], [4.71, 7.9, 24.74], [2.9, 2.29, 27.05], [-0.02, 2.69, 27.06], [-0.0, 5.38, 7.34], [-2.33, 6.72, 7.93], [-2.32, 4.03, 9.89], [0.0, 5.37, 11.71], [-2.33, 6.71, 12.64], [0.0, 5.37, 14.62], [-2.33, 6.71, 15.55], [-2.33, 4.03, 17.4], [0.0, 5.37, 19.25], [-2.33, 6.71, 20.18], [0.0, 5.37, 22.16], [-2.27, 6.73, 23.08], [6.81, 4.06, 24.74], [-1.12, 5.45, 27.07], [-3.11, 8.03, 28.13], [6.97, 1.35, 7.34], [4.65, 2.69, 7.93], [4.66, 0.0, 9.89], [6.98, 1.34, 11.71], [4.65, 2.69, 12.64], [6.98, 1.34, 14.62], [4.65, 2.69, 15.55], [4.65, 0.0, 17.4], [6.98, 1.34, 19.25], [4.65, 2.69, 20.18], [6.98, 1.34, 22.16], [4.64, 2.63, 23.07], [-0.01, 8.08, 25.72], [7.49, 0.35, 27.06], [6.18, 2.72, 28.12], [4.65, 5.38, 7.34], [2.32, 6.72, 7.93], [2.33, 4.03, 9.89], [4.65, 5.37, 11.71], [2.33, 6.71, 12.64], [4.65, 5.37, 14.62], [2.33, 6.71, 15.55], [2.33, 4.03, 17.4], [4.65, 5.37, 19.25], [2.33, 6.71, 20.18], [4.65, 5.37, 22.16], [2.29, 6.76, 23.08], [2.42, 4.15, 24.71], [4.63, 5.33, 27.0], [1.58, 5.38, 28.14], [6.19, 2.68, 40.7], [-0.01, 2.68, 40.28], [7.75, -0.01, 39.78], [5.42, 4.02, 38.18], [7.75, 2.68, 38.18], [5.42, 1.33, 38.18], [7.75, -0.01, 36.55], [6.2, 2.68, 36.01], [-0.01, 2.68, 35.46], [6.97, 1.34, 33.83], [-4.66, 8.05, 33.82], [6.97, 4.02, 33.82], [-0.01, 2.68, 32.21], [3.09, 8.05, 31.65], [6.2, 2.69, 31.11], [3.88, 6.7, 29.44], [6.15, 0.02, 29.5], [-0.77, 1.37, 29.5], [1.54, 5.37, 40.7], [4.65, 5.36, 40.28], [3.1, 2.68, 39.78], [0.77, 6.7, 38.18], [3.1, 5.36, 38.18], [0.77, 4.02, 38.18], [3.09, 2.68, 36.55], [1.54, 5.36, 36.01], [4.64, 5.36, 35.46], [2.32, 4.02, 33.82], [4.65, 2.68, 33.82], [2.32, 6.7, 33.82], [4.64, 5.36, 32.15], [3.1, 2.68, 31.65], [1.55, 5.37, 31.12], [3.91, 1.31, 29.49], [1.51, 2.67, 29.5], [3.9, 4.05, 29.45], [1.54, -0.01, 40.7], [4.65, -0.01, 40.28], [-1.55, 5.36, 39.78], [0.77, 1.33, 38.18], [3.1, -0.01, 38.18], [5.42, 6.7, 38.18], [-1.56, 5.36, 36.55], [1.54, -0.01, 36.01], [4.64, -0.01, 35.46], [-2.34, 6.71, 33.82], [-0.01, 5.36, 33.83], [2.32, 1.33, 33.83], [4.64, -0.01, 32.21], [-1.56, 5.37, 31.65], [-3.1, 8.05, 31.11], [-0.74, 4.01, 29.51], [-3.12, 5.39, 29.44], [-0.76, 6.77, 29.5]], "largest_force_eV_per_A": 0.053}, "notes_on_the_results": {"warnings": ["The joined cell has rearranged, moving an atom of Mg in CaMg₂Sb₂ by 1.6 Å, and another search could end elsewhere."]}, "run_times": ["structure search with the learned potential PET-MAD and D3 (114 atoms): 200 s on 16 vCPUs (AMD EPYC).", "r²SCAN+rVV10 potentials and edges of a bulk crystal in our DFT code (5 atoms): 6 s on 16 vCPUs (Intel Xeon).", "HSE06 band edges of a bulk crystal in our DFT code (5 atoms): 7 s on 16 vCPUs (AMD EPYC).", "r²SCAN+rVV10 relaxation of a slab in our DFT code, 7 runs (54 to 114 atoms): 29 to 405 s each on 16 vCPUs (AMD EPYC).", "r²SCAN+rVV10 single point of a slab in our DFT code, 7 runs (54 to 114 atoms): 90 to 471 s each on 16 vCPUs (AMD EPYC)."]}